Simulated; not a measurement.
{"formula": "RaMnPoO6", "space_group": "P312", "property": "effective masses", "method": {"name": "r²SCAN without spin–orbit coupling or phonons, as the bare bands' conductivity masses, averaged over each edge's carriers at 300 K", "program": "The DFT code and BoltzTraP2 26.3.1"}, "notes": ["A carrier's mass is the harmonic mean over directions.", "The distance to the next band is the least at one k-point, among the states within 0.1 eV of the edge.", "The masses are averaged over magnetic domains.", "The moments are held in their order, which a real crystal may have lost at 300 K. Another order, even of nearly the same energy, can halve or double a heavy mass.", "The remaining notes are on the crystal's structure and ground state.", "Nearly all the compounds of Po and Ra from which the hull is built are copies of like elements' compounds, so a missing competing phase is likelier than usual.", "r²SCAN can choose the wrong magnetic order, or give one to a crystal that really has none."], "caution": "Some of these results are doubtful; see the notes after them.", "values": {"electron_mass_mₑ": 0.97, "electron_masses_by_direction_mₑ": {"in the ab plane": 0.82, "along c": 1.6}, "electron_density_of_states_mass_mₑ": 0.93, "effective_density_of_conduction_states_at_300_K_per_cm3": 2.3e+19, "distance_to_the_next_conduction_band_of_its_spin_eV": 0.64, "hole_mass_mₑ": 23, "hole_masses_by_direction_mₑ": {"in the ab plane": 25, "along c": 20}, "hole_density_of_states_mass_mₑ": 16, "effective_density_of_valence_states_at_300_K_per_cm3": 1.6e+21, "distance_to_the_next_valence_band_of_its_spin_eV": 0.02}, "structure": {"cell": {"a": 5.27, "c": 5.994}, "sites": [["Ra", "1a", 0, 0, 0], ["Mn", "1d", "1/3", "2/3", 0.5], ["Po", "1f", "2/3", "1/3", 0.5], ["O", "6l", 0.021, 0.3971, 0.6865]], "relaxed_in": "r²SCAN", "starting_structure": "a guess, made by putting other elements into another crystal's structure, with its cell estimated from like compounds, by learned potentials and a fit to DFT's volumes"}, "ground_state": {"method": "r²SCAN", "program": "dft", "energy_above_hull_meV_per_atom": 59, "magnetic_order": "antiferromagnetic"}, "notes_on_the_results": {"notes": ["The gap of these bands, 1.60 eV, is well under HSE06's, 2.92, but HSE06 can overstate the gaps of such compounds, so either may be the nearer.", "The magnetic cell is twice as large as the crystal's primitive cell. That folds the bands, so the next band can be the same one, brought from another wavevector.", "The remaining notes are on the crystal's structure and ground state.", "A non-collinear magnetic order, of which none was calculated, is likely to be lower.", "Without a U, the gap in r²SCAN of a compound with moments on an open d shell can be several times too narrow."], "on_the_method": {"known_error": "We have no test on magnets or on bands as narrow as its holes', whose masses depend strongly on the functional, and whose real carriers often hop as small polarons."}}, "run_times": {"this_property": ["r²SCAN single point with band energies, 6 runs (18 atoms, 162 k-points, spin-polarised): from 80 s (bands at 177 k-points) to 7.2 min (bands at 320 k-points) on 16 vCPUs, summing to 19 min.", "BoltzTraP2, band interpolation and Boltzmann transport (18 atoms, 12 bands, 474 irreducible k-points): 5 s on 4 vCPUs (AMD EPYC).", "Together these used 5.1 vCPU-hours."]}}